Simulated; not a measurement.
{"formula": "Cs2LiCuH4", "space_group": "Fddd", "property": "band gap", "method": {"name": "HSE06, without phonons or spin–orbit coupling, but for the values that name the coupling", "program": "dft", "known_error": "In our tests on 80 compounds of Cu or Ag, HSE06 missed the measured gap by 0.35 eV on average, and was usually too narrow."}, "notes": ["HSE06's band edges were sought on its k-mesh, at points where the ground state's bands lie at or near their edges, and where its own levels pointed to a narrower gap. So a place that symmetry doesn't fix is usually taken from those bands, and is only rough.", "Coordinates of k are in the reciprocal axes of the conventional cell."], "values": {"band_gap_eV": 3.06, "gap_type": "direct", "valence_top_at": "near k = (0.48, 0, 0)", "conduction_bottom_at": "near k = (0.48, 0, 0)", "least_direct_gap_eV": 3.06, "band_gap_with_spin_orbit_eV": 3.05}, "structure": {"origin_choice": 2, "cell": {"a": 4.782, "b": 12.098, "c": 21.98}, "sites": [["Cs", "16g", 0.125, 0.125, 0.298], ["Li", "8a", 0.125, 0.125, 0.125], ["Cu", "8b", 0.125, 0.125, 0.625], ["H", "32h", 0.0912, 0.2965, 0.8348]], "relaxed_in": "r²SCAN", "starting_structure": "a guess, made by putting other elements into another crystal's structure, and relaxing or resizing it with learned potentials"}, "ground_state": {"method": "r²SCAN", "program": "dft", "energy_above_hull_meV_per_atom": 0, "band_gap_eV": 2.33, "magnetic_order": "none"}, "notes_on_the_results": {"notes": ["The gap with spin–orbit coupling is HSE06's, less the 0.01 eV that the coupling takes from the gap in r²SCAN on this structure."]}, "run_times": {"this_property": ["HSE06 single point with band energies (16 atoms, 40 k-points, bands at 2 k-points): 15 s on 16 vCPUs (AMD EPYC).", "r²SCAN+SOC single point with band energies (16 atoms, 40 k-points, with a search for the band edges over many further k-points): 14 s on 16 vCPUs (AMD EPYC).", "Together these used 7.7 vCPU-minutes.", "Of these, the runs added for a study of the band edges with spin–orbit coupling (methods run: r²SCAN+SOC) used 3.7 vCPU-minutes.", "A calculation may also rest on runs that weren't added for it."]}}